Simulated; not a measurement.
{"material": "P4₁2₁2 TeO₂(100) on P4₂/mmc PtS(112)", "family": "junctions of semiconductors and insulators", "design": {"substrate": "PtS", "film": "TeO2", "fit": 1}, "method": "One abrupt interface between two stoichiometric slabs in vacuum, at 0 K, with the film strained to the substrate. Indices are on the axes of each space group's standard setting. Each crystal was relaxed beforehand in r²SCAN+rVV10 in VASP. The learned potential PET-MAD ranked its faces and endings, and with D3 chose the arrangement, and but for magnetic metals and some other magnets set the film's thinning and inner displacements and each slab's far face, which DFT holds as they are. r²SCAN+rVV10 in our DFT code (PAW, 480 eV, dipole correction) relaxed up to 6 Å on each side of the interface, and the same atoms of each slab alone, for up to three pairs of endings. The values are those of the pair with the highest work of separation less the cost of its two cuts, which is the potential's less what the bare slabs gain in DFT. Band edges are those of the unstrained bulk crystals in HSE06, plus any spin–orbit shift from r²SCAN in VASP, lined up by the atoms' potentials in each slab's middle, and followed to the interface along any field there.", "check_against_measurements": {"summary": "The valence offsets were compared with published measurements on 103 pairs, whatever face was measured, and the conduction offsets on 40, many of them derived from measured gaps. They were 0.91 and 0.93 eV off (root mean square). Half of the valence offsets were within 0.38 eV, but 19 missed by over 1 eV, and the worst by 3.9 eV. Sorted afterwards, those with a face that is said to be made neutral by a partly filled plane, or with a warning of a field, did no better than predicting no change, and those with a gap of over 6 eV were about 1.2 eV off. The work and the dipole are unchecked. About a fifth of the library was added after this comparison: most of its magnets, ordered alloys and semimetals, every crystal of over 24 atoms, and those with Pr, Nd or a noble gas.", "properties": {"valence offset": {"bar": "missed, with a mean error in a change of 0.92 eV, against a bar of 0.35 and 1.76 for predicting no change", "least_change_taken_as_resolved": "0.95 eV"}, "conduction offset": {"bar": "missed, with a mean error in a change of 0.70 eV, against a bar of 0.35 and 1.42 for predicting no change", "least_change_taken_as_resolved": "0.95 eV"}}}, "warnings": ["Nothing tests how far the two crystals would react in time, or whether this interface could be grown. Other faces, endings or oxygen contents can give very different values."], "caution": "Some of these results are doubtful; see the notes after them.", "substrate": {"formula": "PtS", "space_group": "P4_2/mmc", "lattice_lengths_A": [3.476, 3.476, 6.121], "face": "(112)", "cells_in_the_ending": 1, "outer_planes_before_relaxing": "Pt₂S₂, Pt₂S₂ at 1.9 Å", "on_the_relaxed_bare_face": "each element's outermost atom lies at a depth of 0.0 Å for S and 0.3 Å for Pt", "hse06_gap_eV": 1.57, "r2scan_rvv10_gap_without_spin_orbit_coupling_eV": 0.8, "spin_orbit_coupling_included": true, "bare_ionisation_energy_eV": 6.02, "bare_electron_affinity_eV": 4.45}, "film": {"formula": "TeO2", "space_group": "P4_12_12", "lattice_lengths_A": [4.776, 4.776, 7.6], "face": "(100)", "cells_in_the_ending": 1, "outer_planes_before_relaxing": "Te, O at 0.5 Å, O₂ at 1.1 Å, O at 1.6 Å (the cut goes through a plane of Te₂, and leaves it partly filled, with Te)", "on_the_relaxed_bare_face": "each element's outermost atom lies at a depth of 0.0 Å for Te and 0.2 Å for O", "note": "The lattice lengths are the unstrained crystal's, and the bare levels the strained film's.", "hse06_gap_eV": 4.13, "r2scan_rvv10_gap_without_spin_orbit_coupling_eV": 3.46, "spin_orbit_coupling_included": true, "bare_ionisation_energy_eV": 6.71, "bare_electron_affinity_eV": 2.59}, "fit": "1 cell of TeO₂(100) on 1 of PtS(112), with [010] along [1-10], in 38.6 Å² and 96 atoms; the film is strained by +3.3% and +2.9% in the plane and −3.6% along its normal", "values": {"valence_offset_eV": -2.1, "conduction_offset_eV": 0.45, "work_of_separation_J_per_m2": 0.91, "shortest_distance_across_A": 2.13, "interface_dipole_eV": -1.41, "alignment": "straddling (type I), with the lower conduction edge in PtS and the higher valence edge in PtS"}, "standard_errors": {}, "definitions": {"valence_offset_eV": "The film's valence edge less the substrate's.", "conduction_offset_eV": "The film's conduction edge less the substrate's.", "work_of_separation_J_per_m2": "The energy to part the interface into two relaxed slabs, with the film still strained.", "shortest_distance_across_A": "The shortest distance between an atom of the substrate and one of the film.", "interface_dipole_eV": "How far joining raises the film's levels against the substrate's, from where a common vacuum level puts them."}, "search": ["the learned potential PET-MAD, with D3's dispersion, relaxed 32 placings, and has a work of separation of 1.03 J/m² for this one", "PtS ends, before relaxing and in one cell of its face, in Pt₂S₂, Pt₂S₂ at 1.9 Å", "TeO₂ ends, before relaxing and in one cell of its face, in Te, O at 0.5 Å, O₂ at 1.1 Å, O at 1.6 Å (the cut goes through a plane of Te₂, and leaves it partly filled, with Te)", "TeO₂ is chiral, and the search may have laid it in either hand"], "other_endings": [], "bonding": "shortest distance across 2.13 Å (O–Pt, the film's atom first); contacts within 1.17 times their covalent radii and 0.7 Å of both atoms' shortest: O–Pt 5.2 per nm² at 2.13–2.19 Å, Te–S 2.6 per nm² at 2.79 Å", "structure": {"cell_A": [[4.916, 0.0, 0.0], [0.0, 7.851, 0.0], [0.0, 0.0, 53.76]], "symbols": "Pt Pt S S Pt Pt S S Pt Pt S S Pt Pt S S Pt Pt S S Pt Pt S S Pt Pt S S Pt Pt S S Pt Pt S S Pt Pt S S Pt Pt S S Pt Pt S S Te O O O O Te Te O O O O Te Te O O O O Te Te O O O O Te Te O O O O Te Te O O O O Te Te O O O O Te Te O O O O Te", "substrate_atoms": 48, "positions_from_the_learned_potential_A": [[1.02, 1.76, 6.82], [1.43, 5.69, 6.82], [0.08, 3.81, 6.5], [2.36, 7.74, 6.51], [3.74, 0.46, 8.3], [3.63, 4.39, 8.3], [2.49, 2.39, 8.4], [4.88, 6.31, 8.4], [1.19, 6.75, 10.31], [1.26, 2.82, 10.31], [0.01, 0.88, 10.28], [2.45, 4.8, 10.28], [3.69, 5.23, 12.18], [3.69, 1.31, 12.18], [2.46, 7.2, 12.18], [4.92, 3.27, 12.18], [1.23, 3.69, 14.1], [1.23, 7.62, 14.1], [0.0, 5.66, 14.1], [2.46, 1.73, 14.1], [3.69, 2.15, 16.01], [3.69, 6.08, 16.01], [2.46, 4.12, 16.01], [0.0, 0.19, 16.01], [1.23, 0.62, 17.93], [1.23, 4.54, 17.93], [4.92, 2.58, 17.93], [2.46, 6.5, 17.93], [3.69, 6.93, 19.85], [3.69, 3.0, 19.85], [2.46, 1.04, 19.85], [4.92, 4.96, 19.85], [1.23, 5.39, 21.76], [1.23, 1.46, 21.76], [0.0, 7.35, 21.76], [2.46, 3.42, 21.76], [3.69, 3.84, 23.67], [3.73, 7.77, 23.71], [2.47, 5.82, 23.67], [0.02, 1.88, 23.69], [1.26, 2.32, 25.59], [1.19, 6.26, 25.54], [4.9, 4.27, 25.57], [2.49, 0.35, 25.63], [3.51, 0.59, 27.63], [3.61, 4.68, 27.39], [2.4, 2.68, 27.56], [4.86, 6.64, 27.44], [0.82, 0.97, 47.26], [4.22, 2.04, 47.07], [2.65, 4.36, 46.5], [0.27, 7.22, 46.46], [1.87, 1.53, 45.75], [3.18, 3.03, 45.41], [3.52, 6.7, 45.12], [4.59, 5.27, 44.5], [1.6, 3.41, 44.05], [4.05, 0.29, 44.0], [2.14, 6.29, 43.59], [1.08, 4.84, 42.96], [0.74, 0.92, 42.77], [4.56, 2.35, 42.21], [2.76, 4.37, 41.77], [0.3, 7.34, 41.6], [2.15, 1.45, 41.22], [3.21, 2.9, 40.65], [3.53, 6.83, 40.42], [4.58, 5.36, 39.84], [1.52, 3.42, 39.49], [3.97, 0.45, 39.3], [2.12, 6.35, 38.92], [1.08, 4.87, 38.35], [0.74, 0.95, 38.12], [4.6, 2.42, 37.55], [2.76, 4.37, 37.17], [0.3, 7.34, 36.99], [2.15, 1.45, 36.62], [3.21, 2.9, 36.04], [3.53, 6.83, 35.82], [4.58, 5.36, 35.24], [1.52, 3.42, 34.88], [3.97, 0.45, 34.7], [2.13, 6.33, 34.27], [1.09, 4.85, 33.71], [0.74, 0.96, 33.55], [4.69, 2.45, 32.96], [2.84, 4.29, 32.65], [0.14, 7.51, 32.27], [2.34, 1.29, 32.17], [3.18, 2.84, 31.47], [3.73, 6.98, 30.9], [0.21, 5.68, 30.57], [1.33, 3.21, 30.69], [4.06, 0.55, 29.74], [2.62, 5.3, 29.16], [0.93, 4.38, 29.23]], "relaxed_positions_A": [[1.02, 1.76, 6.82], [1.43, 5.69, 6.82], [0.08, 3.81, 6.5], [2.36, 7.74, 6.51], [3.74, 0.46, 8.3], [3.63, 4.39, 8.3], [2.49, 2.39, 8.4], [4.88, 6.31, 8.4], [1.19, 6.75, 10.31], [1.26, 2.82, 10.31], [0.01, 0.88, 10.28], [2.45, 4.8, 10.28], [3.69, 5.23, 12.18], [3.69, 1.31, 12.18], [2.46, 7.2, 12.18], [4.92, 3.27, 12.18], [1.23, 3.69, 14.1], [1.23, 7.62, 14.1], [0.0, 5.66, 14.1], [2.46, 1.73, 14.1], [3.69, 2.15, 16.01], [3.69, 6.08, 16.01], [2.46, 4.12, 16.01], [0.0, 0.19, 16.01], [1.23, 0.62, 17.93], [1.23, 4.54, 17.93], [4.92, 2.58, 17.93], [2.46, 6.5, 17.93], [3.69, 6.93, 19.85], [3.69, 3.0, 19.85], [2.46, 1.04, 19.85], [4.92, 4.96, 19.85], [1.23, 5.39, 21.76], [1.23, 1.46, 21.76], [0.0, 7.35, 21.76], [2.46, 3.42, 21.76], [3.68, 3.83, 23.68], [3.72, 7.77, 23.71], [2.47, 5.81, 23.68], [0.02, 1.88, 23.69], [1.24, 2.3, 25.61], [1.18, 6.25, 25.55], [4.89, 4.26, 25.57], [2.49, 0.35, 25.63], [3.52, 0.59, 27.63], [3.59, 4.68, 27.38], [2.39, 2.67, 27.59], [4.86, 6.63, 27.46], [0.83, 0.98, 47.26], [4.23, 2.05, 47.07], [2.66, 4.37, 46.51], [0.28, 7.23, 46.46], [1.87, 1.53, 45.75], [3.19, 3.03, 45.41], [3.53, 6.7, 45.12], [4.59, 5.28, 44.5], [1.61, 3.41, 44.05], [4.06, 0.29, 44.0], [2.15, 6.3, 43.59], [1.09, 4.85, 42.96], [0.75, 0.93, 42.77], [4.57, 2.36, 42.21], [2.77, 4.38, 41.77], [0.3, 7.35, 41.6], [2.15, 1.45, 41.23], [3.22, 2.91, 40.65], [3.54, 6.84, 40.43], [4.58, 5.37, 39.84], [1.53, 3.42, 39.49], [3.98, 0.45, 39.3], [2.13, 6.36, 38.92], [1.09, 4.88, 38.35], [0.75, 0.96, 38.12], [4.61, 2.43, 37.55], [2.77, 4.38, 37.17], [0.3, 7.35, 36.99], [2.15, 1.45, 36.62], [3.22, 2.91, 36.04], [3.54, 6.84, 35.82], [4.58, 5.37, 35.24], [1.53, 3.42, 34.88], [3.98, 0.45, 34.7], [2.13, 6.34, 34.28], [1.11, 4.85, 33.71], [0.75, 0.97, 33.55], [4.69, 2.45, 32.97], [2.86, 4.3, 32.68], [0.15, 7.53, 32.28], [2.35, 1.31, 32.18], [3.18, 2.86, 31.5], [3.77, 7.01, 30.89], [0.22, 5.7, 30.57], [1.34, 3.25, 30.74], [4.14, 0.57, 29.73], [2.6, 5.28, 29.16], [0.94, 4.37, 29.25]], "largest_force_eV_per_A": 0.057}, "notes_on_the_results": {"warnings": ["TeO₂'s bare levels, and so the dipole, are those of its partly filled plane, and may be far from a real surface's. So may the line-up, where the crystals hardly bond.", "The joined cell has rearranged, moving an atom of O in TeO₂ by 1.3 Å, and another search could end elsewhere.", "The crystals have begun to react or mix, and the values include that. These atoms have lost at least half of their shortest bonds to their own crystal, and are bonded to the other: 1 O of TeO₂ (from Te to Pt)."]}, "run_times": ["structure search with the learned potential PET-MAD and D3 (96 atoms): 315 s on 16 vCPUs (AMD EPYC).", "r²SCAN+rVV10 potentials and edges of a bulk crystal in our DFT code, 2 runs (4 to 12 atoms): 5 to 8 s each on 16 vCPUs (AMD EPYC, Intel Xeon).", "HSE06 band edges of a bulk crystal in our DFT code, 2 runs (4 to 12 atoms): 8 to 10 s each on 16 vCPUs (AMD EPYC, Intel Xeon).", "r²SCAN+rVV10 relaxation of a slab in our DFT code, 3 runs (48 to 96 atoms): 80 to 145 s each on 16 vCPUs (Intel Xeon).", "r²SCAN+rVV10 single point of a slab in our DFT code, 3 runs (48 to 96 atoms): 30 to 217 s each on 16 vCPUs (Intel Xeon)."]}